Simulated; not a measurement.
{"formula": "CaAu2Br8", "space_group": "I422", "property": "effective masses", "method": {"name": "r²SCAN+rVV10 without spin–orbit coupling or phonons, as the bare bands' conductivity masses, averaged over each edge's carriers at 300 K", "program": "The DFT code and BoltzTraP2 26.3.1", "known_error": "We have no test on the edges of a gap that may lie between d levels, whose masses depend strongly on the functional."}, "notes": ["A carrier's mass is the harmonic mean over directions.", "The distance to the next band is the least at one k-point, among the states within 0.1 eV of the edge.", "Spin–orbit coupling on its heavy atoms can change the masses markedly.", "Coordinates of k are in the reciprocal axes of the conventional cell."], "caution": "Some of these results are doubtful; see the notes after them.", "values": {"electron_mass_mₑ": 0.5, "electron_masses_by_direction_mₑ": {"in the ab plane": 0.66, "along c": 0.34}, "electron_density_of_states_mass_mₑ": 1.1, "effective_density_of_conduction_states_at_300_K_per_cm3": 2.9e+19, "conduction_bottom_at": "zone-boundary point k = (0.5, 0.5, 0)", "distance_to_the_next_conduction_band_eV": 0.84, "hole_mass_mₑ": 2.4, "hole_masses_by_direction_mₑ": {"in the ab plane": 3.1, "along c": 1.7}, "hole_density_of_states_mass_mₑ": 5.1, "effective_density_of_valence_states_at_300_K_per_cm3": 2.8e+20, "valence_top_at": "near k = (0.17, 0.17, 1)", "distance_to_the_next_valence_band_eV": 0.0}, "structure": {"cell": {"a": 7.157, "c": 12.714}, "sites": [["Ca", "2a", 0, 0, 0], ["Au", "4d", 0, 0.5, 0.25], ["Br", "16k", 0.1794, 0.3274, 0.8836]], "relaxed_in": "r²SCAN+rVV10", "starting_structure": "a guess, made by putting other elements into a structure that a learned potential had relaxed, and scaling its cell"}, "ground_state": {"method": "r²SCAN+rVV10", "program": "dft", "energy_above_hull_meV_per_atom": 27, "magnetic_order": "none"}, "notes_on_the_results": {"notes": ["The gap of these bands, 0.78 eV, is well under HSE06's with spin–orbit coupling, 1.37, so their edges may be other states than the real ones, or have other shapes.", "The remaining notes are on the crystal's structure and ground state.", "In our tests on compounds of Rh, Ir, Pd, Pt or Au with oxygen or a halogen, so narrow a gap in r²SCAN+rVV10 was typically 45 to 65% narrower than HSE06's, which may itself be too wide."]}, "run_times": {"this_property": ["r²SCAN+rVV10 single point with band energies, 2 runs (11 atoms, 75 k-points): 12 s (bands at 1 k-point) and 14 s (bands at 27 k-points) on 4 vCPUs.", "r²SCAN+rVV10 single point with band energies, 5 runs (11 atoms, 75 k-points): from 14 s (bands at 138 k-points) to 39 s (bands at 320 k-points) on 16 vCPUs, summing to 1.8 min.", "BoltzTraP2, band interpolation and Boltzmann transport (11 atoms, 7 bands, 541 irreducible k-points): 14 s on 4 vCPUs (AMD EPYC).", "Together these used 32 vCPU-minutes."]}}